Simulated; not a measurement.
{"subject": "a clean grain boundary", "material": "NiSi2 (fluorite)", "boundary": "Σ19 (331)[1-10] symmetric tilt boundary", "method": "Plane-wave PAW DFT in our DFT code, at 0 K, without vibrations or spin–orbit coupling. The cell is a periodic bicrystal of 60 atoms, with two equivalent boundaries about 13 Å apart. r²SCAN relaxed its atoms (to 0.01 eV/Å, from a shaken start in place of the program's test for saddles) and its third vector, with the other two held at r²SCAN's bulk lattice. The boundary's energy is the bicrystal's excess over the perfect crystal, on the same k-points in the plane. The work of separation is the energy to part one boundary into two faces in the same repeat, so it has no plastic work and no larger reconstruction. The faces are as the cut leaves them, and may keep part of the boundary. r²SCAN relaxed the faces on a coarser mesh, and their energy is on the bicrystal's. The values in PBEsol and RPBE are single points on r²SCAN's structures, scaled evenly to each method's own bulk volume. The bicrystal's mesh has 112 k-points, a Gaussian smearing of 0.15 eV is extrapolated to none, and the smooth cutoff's middle is 480 eV in r²SCAN, 450 eV in PBEsol and 450 eV in RPBE. The search for lower electronic states was on for these energies.", "search": "Potentials only proposed the structures. 452 trials, many with annealing, varied the grains' slide and the boundary's number of atoms, in repeats of up to 2 coincidence cells, at the crystal's own composition. Most ran on the learned potential NEP89, and the learned potential PET-MAD ranked the best. The first two searches, which were independent, ended on the same energy. r²SCAN relaxed 2 candidates, and this is the lowest that ended soundly, or the simplest within 0.003 J/m² plus 0.7% of it. The cut is the weakest that the potential found among 38 flat and wavy ones.", "lab_check": "Our energies of conducting compounds' boundaries have no lab check, as we found no usable measurement.", "our_tests": "These are of samples from all our crystals. Of 62 boundaries searched again, about three times as long and from other seeds, 4 fell by 3 to 5% in energy and no other by over 1%. In 30, grains 1.7 times as thick changed the energy by 1.3% on average (at most 6.5%), and the excess volume by 0.03 Å (10% of its mean). Relaxing 13 again, with no symmetry and the program's own tolerances and test for saddles, left 12 within 0.5%, while one grain of the other transformed. On six, VASP's r²SCAN was within 3% of our DFT code's in the work of separation, and in the energy within 4%, or 0.003 J/m² for a twin of 0.02.", "doubts": ["Its work of separation is an upper bound, as a larger repeat or a further search may find a weaker cut."], "geometry": {"relation": "The upper grain is the lower one turned by 180° about the boundary's normal.", "disorientation_deg": 26.5, "lower_grain's_directions": {"x": "[1-10]", "y": "[11-6]"}, "r²SCAN_lattice_constants_A": [5.386, 5.386, 5.386], "in_series": ["symmetric tilt about [1-10], at 153.5° (the tilt angle, which is 0° on (001))"]}, "boundary_energy_J_m2": {"r²SCAN": 0.654, "PBEsol": 0.634, "RPBE": 0.537}, "work_of_separation_J_m2": {"r²SCAN": 1.83, "PBEsol": 2.07, "RPBE": 1.42}, "agreement": "The methods agree on the sign of the boundary's energy, and span 18% of r²SCAN's value. The methods agree on the sign of the work of separation, and span 36% of r²SCAN's value.", "r²SCAN_form": {"about": "A bond joins unlike atoms within 2.92 Å, so any between like atoms go uncounted. An atom is disturbed if its nearest shells, of twelve or more atoms, lie, as a root mean square, over a tenth of the shortest bond from their places in either grain. A hole's radius is the distance from its middle to the nearest nucleus. Counts are for one boundary.", "excess_volume_A3_per_A2": 0.19, "repeat_in_coincidence_cells": 1, "repeat's_area_A2": 31.6, "the_boundary's_plane_is": "a mirror", "disturbed_atoms_per_nm2": 47.4, "net_bonds_missing_per_nm2": 6.3, "bonds_cut_in_separation_per_nm2": 12.7, "shortest_distances_A": {"bicrystal": {"Ni–Ni": 2.89, "Ni–Si": 2.27, "Si–Si": 2.31}, "bulk": {"Ni–Ni": 3.81, "Ni–Si": 2.33, "Si–Si": 2.69}}, "roomiest_hole's_radius_A": {"bicrystal": 2.45, "bulk": 2.33}}, "r²SCAN_sites": {"about": "The 9 most disturbed of the boundary's unlike sites, and then the bulk's.", "columns": ["element", "height_over_the_boundary_A", "in_each_repeat", "bonds", "shortest_bond_A", "mean_bond_A", "voronoi_volume_A3", "bader_charge_e"], "rows": [["Si", 0.0, 1, 4, 2.36, 2.51, 17.0, 0.34], ["Si", 0.0, 1, 4, 2.27, 2.27, 13.1, 0.48], ["Ni", 0.0, 1, 8, 2.28, 2.35, 11.2, -0.91], ["Si", 1.15, 2, 3, 2.29, 2.33, 15.1, 0.31], ["Ni", 1.45, 2, 7, 2.27, 2.31, 11.8, -0.9], ["Si", 1.7, 2, 4, 2.3, 2.34, 13.5, 0.47], ["Ni", 2.56, 2, 8, 2.29, 2.36, 11.4, -0.91], ["Si", 2.85, 2, 4, 2.31, 2.33, 13.8, 0.52], ["Si", 2.18, 2, 4, 2.33, 2.35, 14.8, 0.44], ["Ni", "bulk", null, 8, 2.33, 2.33, 11.0, -0.98], ["Si", "bulk", null, 4, 2.33, 2.33, 14.0, 0.49]]}, "r²SCAN_other_forms": [{"repeat_in_coincidence_cells": 1, "boundary_energy_J_m2": 1.101, "excess_volume_A3_per_A2": 0.31}], "r²SCAN_structure": {"about": "The relaxed bicrystal, in Cartesian Å. One boundary lies at z = 12.55, and the other at about 0.", "cell": [[3.809, 0.0, 0.0], [-1.904, 8.301, 0.0], [0.0, 0.0, 25.1]], "atoms": ["Si 0.95 4.06 0.00", "Si 0.95 6.71 0.00", "Ni -0.95 5.45 0.00", "Si 0.95 1.49 1.15", "Ni 2.86 0.15 1.45", "Si -0.95 7.15 1.70", "Si -0.95 4.58 2.18", "Ni 0.95 3.30 2.56", "Si 2.86 1.99 2.85", "Si 0.95 7.62 3.56", "Ni -0.95 6.32 3.84", "Si 0.95 5.01 4.09", "Si 0.95 2.42 4.71", "Ni 2.86 1.11 5.04", "Si -0.95 8.09 5.35", "Si -0.95 5.44 5.98", "Ni 0.95 4.15 6.28", "Si 2.86 2.86 6.57", "Si 2.86 0.21 7.20", "Ni -0.95 7.19 7.51", "Si 0.95 5.88 7.84", "Si 0.95 3.29 8.46", "Ni 2.86 1.98 8.71", "Si 0.95 0.68 8.99", "Si -0.95 6.31 9.70", "Ni 0.95 5.00 9.99", "Si 2.86 3.72 10.37", "Si 2.86 1.15 10.85", "Ni -0.95 8.15 11.10", "Si 0.95 6.81 11.40", "Si 0.95 4.24 12.55", "Si 0.95 1.59 12.55", "Ni 2.86 2.85 12.55", "Si 0.95 6.81 13.70", "Ni -0.95 8.15 14.00", "Si 2.86 1.15 14.25", "Si 2.86 3.72 14.73", "Ni 0.95 5.00 15.11", "Si -0.95 6.31 15.40", "Si 0.95 0.68 16.11", "Ni 2.86 1.98 16.39", "Si 0.95 3.29 16.64", "Si 0.95 5.88 17.26", "Ni -0.95 7.19 17.59", "Si 2.86 0.21 17.90", "Si 2.86 2.86 18.53", "Ni 0.95 4.15 18.83", "Si -0.95 5.44 19.12", "Si -0.95 8.09 19.75", "Ni 2.86 1.11 20.06", "Si 0.95 2.42 20.39", "Si 0.95 5.01 21.01", "Ni -0.95 6.32 21.26", "Si 0.95 7.62 21.54", "Si 2.86 1.99 22.25", "Ni 0.95 3.30 22.54", "Si -0.95 4.58 22.92", "Si -0.95 7.15 23.40", "Ni 2.86 0.15 23.65", "Si 0.95 1.49 23.95"]}, "run_times": ["search for the boundary's low forms, on the learned potential NEP89 (in LAMMPS) and the learned potential PET-MAD, 2 runs: 279 to 334 s each on 16 vCPUs (AMD EPYC).", "r²SCAN relaxation of the bulk, in our DFT code (3 atoms): 19 s on 16 vCPUs (AMD EPYC).", "r²SCAN relaxation of one form of the boundary, with single points of it and of the perfect crystal, in our DFT code, 2 runs (60 atoms): 79 to 96 s each on 16 vCPUs (AMD EPYC).", "r²SCAN single points of the bicrystal and the perfect crystal, in our DFT code, 2 runs (60 atoms): 254 to 465 s each on 16 vCPUs (AMD EPYC).", "search for the weakest cut, on the learned potential PET-MAD (60 atoms): 50 s on 16 vCPUs (AMD EPYC).", "r²SCAN relaxation and single point of the cleaved cell, in our DFT code (60 atoms): 358 s on 16 vCPUs (AMD EPYC).", "PBEsol relaxation of the bulk, in our DFT code (3 atoms): 17 s on 16 vCPUs (AMD EPYC).", "PBEsol single points of the bicrystal and the perfect crystal, in our DFT code (60 atoms): 107 s on 16 vCPUs (AMD EPYC).", "PBEsol single point of the cleaved cell, in our DFT code (60 atoms): 165 s on 16 vCPUs (AMD EPYC).", "RPBE relaxation of the bulk, in our DFT code (3 atoms): 24 s on 16 vCPUs (AMD EPYC).", "RPBE single points of the bicrystal and the perfect crystal, in our DFT code (60 atoms): 107 s on 16 vCPUs (AMD EPYC).", "RPBE single point of the cleaved cell, in our DFT code (60 atoms): 168 s on 16 vCPUs (AMD EPYC)."]}